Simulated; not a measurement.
{"material": "Pm-3m MgAu(110) on Imma Zn₂SnO₄(001) [spinel (100)]", "family": "metals on semiconductors and insulators", "design": {"substrate": "Zn2SnO4", "film": "MgAu", "fit": 1}, "method": "One abrupt interface between two stoichiometric slabs in vacuum, at 0 K, with the film strained to the substrate. Indices are on the axes of each space group's standard setting. Each crystal was relaxed beforehand in r²SCAN+rVV10 in VASP. The learned potential PET-MAD ranked its faces and endings, and with D3 chose the arrangement, and but for magnetic metals and some other magnets set the film's thinning and inner displacements and each slab's far face, which DFT holds as they are. r²SCAN+rVV10 in our DFT code (PAW, 480 eV, dipole correction) relaxed up to 6 Å on each side of the interface, and the same atoms of each slab alone, for up to three pairs of endings. The values are those of the pair with the highest work of separation less the cost of its two cuts, which is the potential's less what the bare slabs gain in DFT. Band edges are those of the unstrained bulk crystals in HSE06, plus any spin–orbit shift from r²SCAN in VASP, lined up by the atoms' potentials in each slab's middle, and followed to the interface along any field there.", "check_against_measurements": {"summary": "The barriers were compared with published measurements on 249 pairs, whatever face was measured and with a pair's two barriers related by its measured gap, and were 0.45 eV off for electrons and 0.53 for holes (root mean square), with the largest misses on wide gaps. Their differences between two substrates under one metal beat predicting none, though for electrons only narrowly without the gaps of over 5 eV, but those between two metals on one substrate didn't: they were 0.44 eV off against 0.38, though 70% of those measured at 0.2 eV or more had the right sign. The works were compared with those of 62 pairs, mostly from liquid drops on ceramics or glass and then raised by 28% (the median by which the solid metals' calculated surface energies exceed their liquids' measured surface tensions), and were 0.76 J/m² too high on average, most of all on nitrides, SiC and diamond, and their differences were worse than predicting none (1.04 against 0.54 J/m²). The dipole is unchecked. Where two metals' barriers were calculated to differ by 0.65 eV or more, the measured difference was typically a third of that, so a ranking of metals is the calculation's, and may not hold in real contacts. The 25 electron barriers that were calculated at 0.6 eV or less, with 1.5 eV or more for holes, were 0.5 eV too low on average. About a fifth of the library was added after this comparison: most of its magnets, ordered alloys and semimetals, every crystal of over 24 atoms, and those with Pr, Nd or a noble gas. Eleven electron barriers with those metals, seven of them Cr's, were then 0.77 eV off, or 0.43 without Cr on BN, which was 2.2 eV too low. Three more were stopped unfinished.", "properties": {"electron barrier": {"bar": "missed, with an error in a change of substrate of 0.63 eV, against a bar of 0.40 and 1.31 for predicting no change", "least_change_taken_as_resolved": "0.65 eV"}, "hole barrier": {"bar": "missed, with an error in a change of substrate of 0.80 eV, against a bar of 0.40 and 1.71 for predicting no change", "least_change_taken_as_resolved": "0.8 eV"}}, "failed": {"a barrier's change between two metals on one substrate": "an error of 0.44 eV, against a bar of 0.40 and 0.38 for predicting no change", "work of separation": "an error in a change of 1.04 J/m², against a bar of 0.45 and 0.54 for predicting no change"}}, "known_limit": "Against measurements of liquid metals on crystals with a gap, this method's works of separation did worse than predicting no change. They are those of ideal, clean faces, and can be many times the measured ones, above all on diamond, SiC and nitrides. Our DFT code often warns that a k-mesh, which is shifted off Γ, lacks the crystal's symmetry. For 107 bulk crystals with that warning, the HSE06 gaps were within 0.1 eV of VASP's. Its effect on the slabs is untested.", "warnings": ["Zn₂SnO₄ is a small ordered cell, which stands for a crystal whose mixed atoms are usually disordered. Its gap and band edges may differ from a random one's by a few tenths of an eV.", "Nothing tests how far the two crystals would react in time, or whether this interface could be grown. Other faces, endings or oxygen contents can give very different values."], "caution": "Some of these results are doubtful; see the notes after them.", "substrate": {"formula": "Zn2SnO4", "space_group": "Imma", "lattice_lengths_A": [5.984, 6.236, 8.66], "face": "(001)", "cells_in_the_ending": 1, "outer_planes_before_relaxing": "Sn₂O₄, Zn at 1.2 Å, Zn₂O₄ at 2.2 Å", "on_the_relaxed_bare_face": "each element's outermost atom lies at a depth of 0.0 Å for O, 0.2 Å for Sn and 1.2 Å for Zn", "hse06_gap_eV": 2.82, "r2scan_rvv10_gap_without_spin_orbit_coupling_eV": 1.53, "spin_orbit_coupling_included": true, "bare_ionisation_energy_eV": 6.77, "bare_electron_affinity_eV": 3.95}, "film": {"formula": "MgAu", "space_group": "Pm-3m", "lattice_lengths_A": [3.253, 3.253, 3.253], "face": "(110)", "cells_in_the_ending": 1, "outer_planes_before_relaxing": "MgAu, MgAu at 2.3 Å", "on_the_relaxed_bare_face": "each element's outermost atom lies at a depth of 0.0 Å for Mg and 0.2 Å for Au", "note": "The lattice lengths are the unstrained crystal's, and the bare levels the strained film's.", "bare_work_function_eV": 4.19}, "fit": "8 cells of MgAu(110) on 3 of Zn₂SnO₄(001), with [001] along [010], in 112.0 Å² and 332 atoms; the film is strained by −2.5% and −4.2% in the plane and +3.0% along its normal", "values": {"electron_barrier_eV": 0.02, "hole_barrier_eV": 2.8, "work_of_separation_J_per_m2": 1.99, "shortest_distance_across_A": 1.95, "interface_dipole_eV": 0.22}, "standard_errors": {"work_of_separation_J_per_m2": 0.08, "electron_barrier_eV": 0.24, "hole_barrier_eV": 0.24, "interface_dipole_eV": 0.23, "shortest_distance_across_A": 0.03}, "definitions": {"electron_barrier_eV": "The substrate's conduction edge less the Fermi level.", "hole_barrier_eV": "The Fermi level less the substrate's valence edge.", "work_of_separation_J_per_m2": "The energy to part the interface into two relaxed slabs, with the film still strained.", "shortest_distance_across_A": "The shortest distance between an atom of the substrate and one of the film.", "interface_dipole_eV": "How far joining raises the film's levels against the substrate's, from where a common vacuum level puts them.", "standard_errors": "Rough allowances for tied endings, a field in a slab, charge in r²SCAN's bands or a semimetal's gap on the k-mesh. They aren't statistical, and leave out the method's own error."}, "search": ["the learned potential PET-MAD, with D3's dispersion, relaxed 32 placings of 2 pairs of endings, and has a work of separation of 2.08 J/m² for this one", "Zn₂SnO₄ ends, before relaxing and in one cell of its face, in Sn₂O₄, Zn at 1.2 Å, Zn₂O₄ at 2.2 Å", "MgAu ends, before relaxing and in one cell of its face, in MgAu, MgAu at 2.3 Å", "Zn₂SnO₄'s indices are on its ordered cell's axes, and its (001) is the (100) face of its parent spinel"], "other_endings": ["in the same DFT with Zn₂SnO₄ ending in Zn, Zn₂O₄ at 0.9 Å, Zn at 1.9 Å, which ranks 0.12 J/m² behind: electron barrier −0.23 eV, hole barrier 3.05 eV, dipole +0.44 eV and work of separation 1.83 J/m², with a bare ionisation energy of 6.79 eV for Zn₂SnO₄ and Mg–O nearest across (its joined cell's furthest atom, of Zn, moved 1.11 Å; less sure, for charge in r²SCAN's own bands, a negative barrier and states deep in a bare slab's gap)", "another pair of endings ties with the first, in this ranking or in the potential's alone, so its values could have come first"], "bonding": "shortest distance across 1.95 Å (Mg–O, the film's atom first); contacts within 1.17 times their covalent radii and 0.7 Å of both atoms' shortest: Mg–O 10.7 per nm² at 1.95–2.13 Å, Au–Sn 5.4 per nm² at 2.67–2.91 Å", "structure": {"cell_A": [[0.0, 6.236, 0.0], [-17.953, 0.0, 0.0], [0.0, 0.0, 50.4]], "symbols": "Zn O O Zn Zn O O Zn O O Sn Sn O O Zn O O Zn Zn O O Zn O O Sn Sn O O Zn O O Zn Zn O O Zn O O Sn Sn O O Zn O O Zn Zn O O Zn O O Sn Sn O O Zn O O Zn Zn O O Zn O O Sn Sn O O Zn O O Zn Zn O O Zn O O Sn Sn O O Zn O O Zn Zn O O Zn O O Sn Sn O O Zn O O Zn Zn O O Zn O O Sn Sn O O Zn O O Zn Zn O O Zn O O Sn Sn O O Zn O O Zn Zn O O Zn O O Sn Sn O O Zn O O Zn Zn O O Zn O O Sn Sn O O Zn O O Zn Zn O O Zn O O Sn Sn O O Zn O O Zn Zn O O Zn O O Sn Sn O O Zn O O Zn Zn O O Zn O O Sn Sn O O Zn O O Zn Zn O O Zn O O Sn Sn O O Zn O O Zn Zn O O Zn O O Sn Sn O O Zn O O Zn Zn O O Zn O O Sn Sn O O Zn O O Zn Zn O O Zn O O Sn Sn O O Mg Au Mg Au Mg Au Mg Au Mg Au Mg Au Mg Au Mg Au Mg Au Mg Au Mg Au Mg Au Mg Au Mg Au Mg Au Mg Au Mg Au Mg Au Mg Au Mg Au Mg Au Mg Au Mg Au Mg Au Mg Au Mg Au Mg Au Mg Au Mg Au Mg Au Mg Au Mg Au Mg Au Mg Au Mg Au Mg Au Mg Au Mg Au Mg Au Mg Au", "substrate_atoms": 252, "positions_from_the_learned_potential_A": [[-8.99, 4.68, 7.03], [-11.97, 0.12, 7.27], [-11.97, 2.99, 7.28], [-10.66, 1.56, 7.42], [-7.3, 1.56, 7.41], [-8.98, 2.91, 7.46], [-8.98, 0.2, 7.46], [-11.97, 4.68, 8.14], [-10.36, 1.56, 9.58], [-7.59, 1.56, 9.58], [-8.98, 3.1, 9.57], [-8.98, 0.02, 9.57], [-7.62, 4.68, 9.5], [-10.34, 4.68, 9.5], [-11.97, 1.56, 10.77], [-8.98, 3.23, 11.61], [-8.98, 6.12, 11.61], [-7.48, 4.68, 11.7], [-10.47, 4.68, 11.7], [-11.97, 6.13, 11.83], [-11.97, 3.22, 11.83], [-8.98, 1.56, 12.64], [-7.38, 4.68, 13.86], [-10.57, 4.68, 13.86], [-11.97, 0.0, 13.87], [-11.97, 3.12, 13.87], [-10.57, 1.56, 13.87], [-7.38, 1.56, 13.87], [-8.98, 4.68, 15.09], [-11.97, 0.11, 15.9], [-11.97, 3.01, 15.9], [-10.47, 1.56, 16.03], [-7.48, 1.56, 16.03], [-8.98, 3.01, 16.16], [-8.98, 0.11, 16.16], [-11.97, 4.68, 16.97], [-10.38, 1.56, 18.19], [-7.58, 1.56, 18.19], [-8.98, 3.12, 18.2], [-8.98, 0.0, 18.2], [-7.58, 4.68, 18.2], [-10.38, 4.68, 18.2], [-11.97, 1.56, 19.42], [-8.98, 3.22, 20.23], [-8.98, 6.13, 20.23], [-7.48, 4.68, 20.36], [-10.47, 4.68, 20.36], [-11.97, 6.13, 20.49], [-11.97, 3.22, 20.49], [-8.98, 1.56, 21.3], [-7.38, 4.68, 22.52], [-10.57, 4.68, 22.52], [-11.97, 0.0, 22.53], [-11.97, 3.12, 22.53], [-10.57, 1.56, 22.53], [-7.38, 1.56, 22.53], [-8.98, 4.68, 23.75], [-11.97, 0.11, 24.56], [-11.97, 3.01, 24.56], [-10.47, 1.56, 24.69], [-7.48, 1.56, 24.69], [-8.98, 3.01, 24.82], [-8.98, 0.11, 24.82], [-11.97, 4.68, 25.63], [-10.38, 1.56, 26.89], [-7.56, 1.56, 26.87], [-8.96, 3.12, 26.82], [-8.96, 6.23, 26.82], [-7.55, 4.68, 26.85], [-10.39, 4.68, 26.86], [-11.96, 1.56, 28.18], [-8.92, 3.27, 28.82], [-8.92, 6.09, 28.82], [-7.38, 4.68, 28.99], [-10.45, 4.68, 28.95], [-11.95, 6.14, 29.33], [-11.95, 3.21, 29.33], [-8.75, 1.56, 29.63], [-7.35, 4.68, 31.04], [-10.18, 4.68, 31.01], [-11.51, 0.02, 31.34], [-11.51, 3.11, 31.33], [-10.12, 1.56, 31.08], [-7.4, 1.56, 31.06], [-3.01, 4.68, 7.03], [-5.99, 0.12, 7.27], [-5.99, 2.99, 7.28], [-4.68, 1.56, 7.42], [-1.32, 1.56, 7.41], [-3.0, 2.91, 7.46], [-3.0, 0.2, 7.46], [-5.99, 4.68, 8.14], [-4.38, 1.56, 9.58], [-1.61, 1.56, 9.58], [-2.99, 3.1, 9.57], [-2.99, 0.02, 9.57], [-1.63, 4.68, 9.5], [-4.35, 4.68, 9.5], [-5.98, 1.56, 10.77], [-2.99, 3.23, 11.61], [-2.99, 6.12, 11.61], [-1.5, 4.68, 11.7], [-4.49, 4.68, 11.7], [-5.98, 6.13, 11.83], [-5.98, 3.22, 11.83], [-2.99, 1.56, 12.64], [-1.4, 4.68, 13.86], [-4.59, 4.68, 13.86], [-5.98, 0.0, 13.87], [-5.98, 3.12, 13.87], [-4.59, 1.56, 13.87], [-1.4, 1.56, 13.87], [-2.99, 4.68, 15.09], [-5.98, 0.11, 15.9], [-5.98, 3.01, 15.9], [-4.49, 1.56, 16.03], [-1.5, 1.56, 16.03], [-2.99, 3.01, 16.16], [-2.99, 0.11, 16.16], [-5.98, 4.68, 16.97], [-4.39, 1.56, 18.19], [-1.59, 1.56, 18.19], [-2.99, 3.12, 18.2], [-2.99, 0.0, 18.2], [-1.59, 4.68, 18.2], [-4.39, 4.68, 18.2], [-5.98, 1.56, 19.42], [-2.99, 3.22, 20.23], [-2.99, 6.13, 20.23], [-1.5, 4.68, 20.36], [-4.49, 4.68, 20.36], [-5.98, 6.13, 20.49], [-5.98, 3.22, 20.49], [-2.99, 1.56, 21.3], [-1.4, 4.68, 22.52], [-4.59, 4.68, 22.52], [-5.98, 0.0, 22.53], [-5.98, 3.12, 22.53], [-4.59, 1.56, 22.53], [-1.4, 1.56, 22.53], [-2.99, 4.68, 23.75], [-5.98, 0.11, 24.56], [-5.98, 3.01, 24.56], [-4.49, 1.56, 24.69], [-1.5, 1.56, 24.69], [-2.99, 3.01, 24.82], [-2.99, 0.11, 24.82], [-5.98, 4.68, 25.63], [-4.41, 1.56, 26.85], [-1.62, 1.56, 26.85], [-3.02, 3.13, 26.82], [-3.02, 6.23, 26.82], [-1.6, 4.68, 26.84], [-4.42, 4.68, 26.85], [-5.97, 1.56, 28.12], [-3.02, 3.25, 28.83], [-3.02, 6.1, 28.83], [-1.46, 4.68, 28.9], [-4.48, 4.68, 29.07], [-5.9, 6.17, 29.27], [-5.9, 3.18, 29.27], [-3.22, 1.56, 29.69], [-1.68, 4.68, 30.95], [-4.56, 4.68, 31.27], [-5.97, 0.01, 31.34], [-5.97, 3.11, 31.33], [-4.49, 1.56, 31.29], [-1.74, 1.56, 31.02], [-14.97, 4.68, 7.03], [-0.0, 0.12, 7.27], [-0.0, 2.99, 7.28], [-16.64, 1.56, 7.42], [-13.28, 1.56, 7.41], [-14.96, 2.91, 7.46], [-14.96, 0.2, 7.46], [-0.0, 4.68, 8.14], [-16.35, 1.56, 9.58], [-13.58, 1.56, 9.58], [-14.96, 3.1, 9.57], [-14.96, 0.02, 9.57], [-13.6, 4.68, 9.5], [-16.32, 4.68, 9.5], [-17.95, 1.56, 10.77], [-14.96, 3.23, 11.61], [-14.96, 6.12, 11.61], [-13.46, 4.68, 11.7], [-16.46, 4.68, 11.7], [-17.95, 6.13, 11.83], [-17.95, 3.22, 11.83], [-14.96, 1.56, 12.64], [-13.37, 4.68, 13.86], [-16.55, 4.68, 13.86], [-17.95, 0.0, 13.87], [-17.95, 3.12, 13.87], [-16.55, 1.56, 13.87], [-13.37, 1.56, 13.87], [-14.96, 4.68, 15.09], [-17.95, 0.11, 15.9], [-17.95, 3.01, 15.9], [-16.46, 1.56, 16.03], [-13.46, 1.56, 16.03], [-14.96, 3.01, 16.16], [-14.96, 0.11, 16.16], [-17.95, 4.68, 16.97], [-16.36, 1.56, 18.19], [-13.56, 1.56, 18.19], [-14.96, 3.12, 18.2], [-14.96, 0.0, 18.2], [-13.56, 4.68, 18.2], [-16.36, 4.68, 18.2], [-17.95, 1.56, 19.42], [-14.96, 3.22, 20.23], [-14.96, 6.13, 20.23], [-13.46, 4.68, 20.36], [-16.46, 4.68, 20.36], [-17.95, 6.13, 20.49], [-17.95, 3.22, 20.49], [-14.96, 1.56, 21.3], [-13.37, 4.68, 22.52], [-16.55, 4.68, 22.52], [-17.95, 0.0, 22.53], [-17.95, 3.12, 22.53], [-16.55, 1.56, 22.53], [-13.37, 1.56, 22.53], [-14.96, 4.68, 23.75], [-17.95, 0.11, 24.56], [-17.95, 3.01, 24.56], [-16.46, 1.56, 24.69], [-13.46, 1.56, 24.69], [-14.96, 3.01, 24.82], [-14.96, 0.11, 24.82], [-17.95, 4.68, 25.63], [-16.34, 1.56, 26.92], [-13.56, 1.56, 26.93], [-14.96, 3.13, 26.89], [-14.96, 6.23, 26.89], [-13.54, 4.68, 26.96], [-16.36, 4.68, 26.93], [-0.06, 1.56, 28.08], [-14.96, 3.24, 29.0], [-14.96, 6.12, 28.99], [-13.41, 4.68, 29.16], [-16.46, 4.68, 29.2], [-0.01, 6.16, 29.21], [-0.01, 3.19, 29.21], [-15.39, 1.56, 29.88], [-12.84, 4.68, 31.71], [-16.85, 4.68, 31.33], [-0.33, 0.01, 31.23], [-0.33, 3.11, 31.23], [-16.75, 1.56, 31.33], [-12.82, 1.56, 31.77], [-3.81, 1.56, 43.37], [-1.56, 3.12, 43.16], [-1.55, 1.56, 40.89], [-3.8, 3.12, 40.92], [-3.79, 1.56, 38.54], [-1.55, 3.12, 38.54], [-1.83, 1.56, 36.12], [-3.82, 3.17, 34.9], [-3.02, 1.56, 32.65], [-1.11, 3.14, 33.88], [-17.27, 1.56, 43.37], [-15.03, 3.12, 43.16], [-15.02, 1.56, 40.89], [-17.26, 3.12, 40.92], [-17.26, 1.56, 38.54], [-15.01, 3.12, 38.54], [-15.05, 1.56, 36.36], [-17.37, 3.11, 36.17], [-16.82, 1.56, 33.38], [-14.86, 3.11, 34.24], [-12.78, 1.56, 43.37], [-10.54, 3.12, 43.16], [-10.53, 1.56, 40.89], [-12.77, 3.12, 40.92], [-12.77, 1.56, 38.54], [-10.52, 3.12, 38.54], [-10.43, 1.56, 36.25], [-12.68, 3.13, 36.17], [-12.68, 1.56, 33.77], [-10.39, 3.15, 34.02], [-8.29, 1.56, 43.37], [-6.05, 3.12, 43.16], [-6.04, 1.56, 40.89], [-8.29, 3.12, 40.92], [-8.28, 1.56, 38.54], [-6.04, 3.12, 38.54], [-5.78, 1.56, 36.12], [-8.19, 3.11, 36.19], [-8.66, 1.56, 32.61], [-6.63, 3.12, 33.92], [-3.81, 4.68, 43.37], [-1.56, 6.23, 43.16], [-1.55, 4.68, 40.89], [-3.8, 6.24, 40.92], [-3.79, 4.68, 38.54], [-1.55, 6.23, 38.54], [-1.79, 4.68, 36.16], [-3.82, 6.19, 34.9], [-3.0, 4.68, 32.43], [-1.11, 6.22, 33.88], [-17.27, 4.68, 43.37], [-15.03, 6.23, 43.16], [-15.02, 4.68, 40.89], [-17.26, 6.24, 40.92], [-17.26, 4.68, 38.54], [-15.01, 6.23, 38.54], [-15.06, 4.68, 36.35], [-17.37, 0.01, 36.17], [-16.79, 4.68, 33.33], [-14.86, 0.01, 34.23], [-12.78, 4.68, 43.37], [-10.54, 6.23, 43.16], [-10.53, 4.68, 40.89], [-12.77, 6.24, 40.92], [-12.77, 4.68, 38.54], [-10.52, 6.23, 38.54], [-10.42, 4.68, 36.27], [-12.68, 6.23, 36.17], [-12.73, 4.68, 33.71], [-10.39, 6.21, 34.02], [-8.29, 4.68, 43.37], [-6.05, 6.23, 43.16], [-6.04, 4.68, 40.89], [-8.29, 6.24, 40.92], [-8.28, 4.68, 38.54], [-6.04, 6.23, 38.54], [-5.82, 4.68, 36.16], [-8.19, 0.01, 36.19], [-8.73, 4.68, 32.4], [-6.63, 6.22, 33.92]], "relaxed_positions_A": [[-8.99, 4.68, 7.03], [-11.97, 0.12, 7.27], [-11.97, 2.99, 7.28], [-10.66, 1.56, 7.42], [-7.3, 1.56, 7.41], [-8.98, 2.91, 7.46], [-8.98, 0.2, 7.46], [-11.97, 4.68, 8.14], [-10.36, 1.56, 9.58], [-7.59, 1.56, 9.58], [-8.98, 3.1, 9.57], [-8.98, 0.02, 9.57], [-7.62, 4.68, 9.5], [-10.34, 4.68, 9.5], [-11.97, 1.56, 10.77], [-8.98, 3.23, 11.61], [-8.98, 6.12, 11.61], [-7.48, 4.68, 11.7], [-10.47, 4.68, 11.7], [-11.97, 6.13, 11.83], [-11.97, 3.22, 11.83], [-8.98, 1.56, 12.64], [-7.38, 4.68, 13.86], [-10.57, 4.68, 13.86], [-11.97, 0.0, 13.87], [-11.97, 3.12, 13.87], [-10.57, 1.56, 13.87], [-7.38, 1.56, 13.87], [-8.98, 4.68, 15.09], [-11.97, 0.11, 15.9], [-11.97, 3.01, 15.9], [-10.47, 1.56, 16.03], [-7.48, 1.56, 16.03], [-8.98, 3.01, 16.16], [-8.98, 0.11, 16.16], [-11.97, 4.68, 16.97], [-10.38, 1.56, 18.19], [-7.58, 1.56, 18.19], [-8.98, 3.12, 18.2], [-8.98, 0.0, 18.2], [-7.58, 4.68, 18.2], [-10.38, 4.68, 18.2], [-11.97, 1.56, 19.42], [-8.98, 3.22, 20.23], [-8.98, 6.13, 20.23], [-7.48, 4.68, 20.36], [-10.47, 4.68, 20.36], [-11.97, 6.13, 20.49], [-11.97, 3.22, 20.49], [-8.98, 1.56, 21.3], [-7.38, 4.68, 22.52], [-10.57, 4.68, 22.52], [-11.97, 0.0, 22.53], [-11.97, 3.12, 22.53], [-10.57, 1.56, 22.53], [-7.38, 1.56, 22.53], [-8.98, 4.68, 23.75], [-11.97, 0.11, 24.56], [-11.97, 3.01, 24.56], [-10.47, 1.56, 24.69], [-7.48, 1.56, 24.69], [-8.98, 3.01, 24.82], [-8.98, 0.11, 24.82], [-11.97, 4.68, 25.63], [-10.37, 1.56, 26.87], [-7.56, 1.56, 26.85], [-8.96, 3.12, 26.82], [-8.96, 6.23, 26.82], [-7.56, 4.68, 26.83], [-10.38, 4.68, 26.84], [-11.96, 1.56, 28.16], [-8.92, 3.27, 28.81], [-8.92, 6.09, 28.81], [-7.39, 4.68, 29.01], [-10.46, 4.68, 28.95], [-11.94, 6.15, 29.29], [-11.94, 3.21, 29.29], [-8.76, 1.56, 29.65], [-7.36, 4.68, 31.05], [-10.19, 4.68, 31.01], [-11.52, 0.02, 31.3], [-11.52, 3.1, 31.3], [-10.13, 1.56, 31.09], [-7.41, 1.56, 31.08], [-3.01, 4.68, 7.03], [-5.99, 0.12, 7.27], [-5.99, 2.99, 7.28], [-4.68, 1.56, 7.42], [-1.32, 1.56, 7.41], [-3.0, 2.91, 7.46], [-3.0, 0.2, 7.46], [-5.99, 4.68, 8.14], [-4.38, 1.56, 9.58], [-1.61, 1.56, 9.58], [-2.99, 3.1, 9.57], [-2.99, 0.02, 9.57], [-1.63, 4.68, 9.5], [-4.35, 4.68, 9.5], [-5.98, 1.56, 10.77], [-2.99, 3.23, 11.61], [-2.99, 6.12, 11.61], [-1.5, 4.68, 11.7], [-4.49, 4.68, 11.7], [-5.98, 6.13, 11.83], [-5.98, 3.22, 11.83], [-2.99, 1.56, 12.64], [-1.4, 4.68, 13.86], [-4.59, 4.68, 13.86], [-5.98, 0.0, 13.87], [-5.98, 3.12, 13.87], [-4.59, 1.56, 13.87], [-1.4, 1.56, 13.87], [-2.99, 4.68, 15.09], [-5.98, 0.11, 15.9], [-5.98, 3.01, 15.9], [-4.49, 1.56, 16.03], [-1.5, 1.56, 16.03], [-2.99, 3.01, 16.16], [-2.99, 0.11, 16.16], [-5.98, 4.68, 16.97], [-4.39, 1.56, 18.19], [-1.59, 1.56, 18.19], [-2.99, 3.12, 18.2], [-2.99, 0.0, 18.2], [-1.59, 4.68, 18.2], [-4.39, 4.68, 18.2], [-5.98, 1.56, 19.42], [-2.99, 3.22, 20.23], [-2.99, 6.13, 20.23], [-1.5, 4.68, 20.36], [-4.49, 4.68, 20.36], [-5.98, 6.13, 20.49], [-5.98, 3.22, 20.49], [-2.99, 1.56, 21.3], [-1.4, 4.68, 22.52], [-4.59, 4.68, 22.52], [-5.98, 0.0, 22.53], [-5.98, 3.12, 22.53], [-4.59, 1.56, 22.53], [-1.4, 1.56, 22.53], [-2.99, 4.68, 23.75], [-5.98, 0.11, 24.56], [-5.98, 3.01, 24.56], [-4.49, 1.56, 24.69], [-1.5, 1.56, 24.69], [-2.99, 3.01, 24.82], [-2.99, 0.11, 24.82], [-5.98, 4.68, 25.63], [-4.42, 1.56, 26.83], [-1.62, 1.56, 26.84], [-3.03, 3.13, 26.82], [-3.03, 6.23, 26.82], [-1.6, 4.68, 26.83], [-4.41, 4.68, 26.83], [-5.97, 1.56, 28.13], [-3.03, 3.25, 28.82], [-3.03, 6.1, 28.82], [-1.46, 4.68, 28.9], [-4.49, 4.68, 29.1], [-5.91, 6.17, 29.26], [-5.91, 3.18, 29.26], [-3.23, 1.56, 29.7], [-1.69, 4.68, 30.94], [-4.56, 4.68, 31.26], [-5.98, 0.01, 31.35], [-5.98, 3.11, 31.35], [-4.49, 1.56, 31.3], [-1.74, 1.56, 31.01], [-14.97, 4.68, 7.03], [-0.0, 0.12, 7.27], [-0.0, 2.99, 7.28], [-16.64, 1.56, 7.42], [-13.28, 1.56, 7.41], [-14.96, 2.91, 7.46], [-14.96, 0.2, 7.46], [-0.0, 4.68, 8.14], [-16.35, 1.56, 9.58], [-13.58, 1.56, 9.58], [-14.96, 3.1, 9.57], [-14.96, 0.02, 9.57], [-13.6, 4.68, 9.5], [-16.32, 4.68, 9.5], [-17.95, 1.56, 10.77], [-14.96, 3.23, 11.61], [-14.96, 6.12, 11.61], [-13.46, 4.68, 11.7], [-16.46, 4.68, 11.7], [-17.95, 6.13, 11.83], [-17.95, 3.22, 11.83], [-14.96, 1.56, 12.64], [-13.37, 4.68, 13.86], [-16.55, 4.68, 13.86], [-17.95, 0.0, 13.87], [-17.95, 3.12, 13.87], [-16.55, 1.56, 13.87], [-13.37, 1.56, 13.87], [-14.96, 4.68, 15.09], [-17.95, 0.11, 15.9], [-17.95, 3.01, 15.9], [-16.46, 1.56, 16.03], [-13.46, 1.56, 16.03], [-14.96, 3.01, 16.16], [-14.96, 0.11, 16.16], [-17.95, 4.68, 16.97], [-16.36, 1.56, 18.19], [-13.56, 1.56, 18.19], [-14.96, 3.12, 18.2], [-14.96, 0.0, 18.2], [-13.56, 4.68, 18.2], [-16.36, 4.68, 18.2], [-17.95, 1.56, 19.42], [-14.96, 3.22, 20.23], [-14.96, 6.13, 20.23], [-13.46, 4.68, 20.36], [-16.46, 4.68, 20.36], [-17.95, 6.13, 20.49], [-17.95, 3.22, 20.49], [-14.96, 1.56, 21.3], [-13.37, 4.68, 22.52], [-16.55, 4.68, 22.52], [-17.95, 0.0, 22.53], [-17.95, 3.12, 22.53], [-16.55, 1.56, 22.53], [-13.37, 1.56, 22.53], [-14.96, 4.68, 23.75], [-17.95, 0.11, 24.56], [-17.95, 3.01, 24.56], [-16.46, 1.56, 24.69], [-13.46, 1.56, 24.69], [-14.96, 3.01, 24.82], [-14.96, 0.11, 24.82], [-17.95, 4.68, 25.63], [-16.34, 1.56, 26.9], [-13.56, 1.56, 26.9], [-14.95, 3.13, 26.9], [-14.95, 6.23, 26.9], [-13.55, 4.68, 26.94], [-16.35, 4.68, 26.91], [-0.06, 1.56, 28.08], [-14.95, 3.23, 28.98], [-14.95, 6.12, 28.98], [-13.41, 4.68, 29.2], [-16.46, 4.68, 29.21], [-0.01, 6.16, 29.19], [-0.01, 3.19, 29.19], [-15.35, 1.56, 29.92], [-12.85, 4.68, 31.63], [-16.86, 4.68, 31.3], [-0.33, 0.01, 31.22], [-0.33, 3.11, 31.22], [-16.75, 1.56, 31.31], [-12.83, 1.56, 31.73], [-3.8, 1.56, 43.42], [-1.55, 3.12, 43.2], [-1.54, 1.56, 40.93], [-3.79, 3.12, 40.96], [-3.78, 1.56, 38.59], [-1.54, 3.12, 38.59], [-1.83, 1.56, 36.14], [-3.8, 3.17, 34.88], [-3.02, 1.56, 32.66], [-1.09, 3.15, 33.88], [-17.26, 1.56, 43.42], [-15.02, 3.12, 43.2], [-15.01, 1.56, 40.93], [-17.25, 3.12, 40.96], [-17.25, 1.56, 38.59], [-15.0, 3.12, 38.59], [-15.04, 1.56, 36.41], [-17.38, 3.11, 36.19], [-16.83, 1.56, 33.38], [-14.89, 3.1, 34.27], [-12.77, 1.56, 43.42], [-10.53, 3.12, 43.2], [-10.52, 1.56, 40.93], [-12.77, 3.12, 40.96], [-12.76, 1.56, 38.59], [-10.52, 3.12, 38.59], [-10.43, 1.56, 36.28], [-12.68, 3.13, 36.15], [-12.75, 1.56, 33.73], [-10.46, 3.16, 34.01], [-8.29, 1.56, 43.42], [-6.04, 3.12, 43.2], [-6.03, 1.56, 40.93], [-8.28, 3.12, 40.96], [-8.27, 1.56, 38.59], [-6.03, 3.12, 38.59], [-5.76, 1.56, 36.16], [-8.18, 3.11, 36.22], [-8.68, 1.56, 32.65], [-6.62, 3.13, 33.94], [-3.8, 4.68, 43.42], [-1.55, 6.24, 43.2], [-1.54, 4.68, 40.93], [-3.79, 6.24, 40.96], [-3.78, 4.68, 38.59], [-1.54, 6.24, 38.59], [-1.79, 4.68, 36.18], [-3.8, 6.19, 34.88], [-3.0, 4.68, 32.44], [-1.09, 6.21, 33.88], [-17.26, 4.68, 43.42], [-15.02, 6.24, 43.2], [-15.01, 4.68, 40.93], [-17.25, 6.24, 40.96], [-17.25, 4.68, 38.59], [-15.0, 6.24, 38.59], [-15.06, 4.68, 36.4], [-17.38, 0.01, 36.19], [-16.76, 4.68, 33.3], [-14.89, 0.02, 34.27], [-12.77, 4.68, 43.42], [-10.53, 6.24, 43.2], [-10.52, 4.68, 40.93], [-12.77, 6.24, 40.96], [-12.76, 4.68, 38.59], [-10.52, 6.24, 38.59], [-10.42, 4.68, 36.32], [-12.68, 6.22, 36.15], [-12.82, 4.68, 33.65], [-10.46, 6.2, 34.01], [-8.29, 4.68, 43.42], [-6.04, 6.24, 43.2], [-6.03, 4.68, 40.93], [-8.28, 6.24, 40.96], [-8.27, 4.68, 38.59], [-6.03, 6.24, 38.59], [-5.8, 4.68, 36.19], [-8.18, 0.01, 36.22], [-8.74, 4.68, 32.42], [-6.62, 6.22, 33.94]], "largest_force_eV_per_A": 0.022}, "notes_on_the_results": {"warnings": ["Alone, the slab of Zn₂SnO₄ has states deep in its gap, as a face that isn't fully reconstructed does. Its bare levels, the dipole and the work may therefore be far from a real surface's, and so may the line-up where the crystals hardly bond.", "The Fermi level has reached r²SCAN's own conduction band, whose carriers hold it back, so the barriers are less sure. The edges are read just behind the relaxed atoms.", "The joined cell has rearranged, moving an atom of Mg in MgAu by 1.6 Å, and another search could end elsewhere."]}, "run_times": ["structure search with the learned potential PET-MAD and D3 (332 atoms): 1,076 s on 16 vCPUs (AMD EPYC).", "r²SCAN+rVV10 potentials and edges of a bulk crystal in our DFT code (14 atoms): 10 s on 16 vCPUs (AMD EPYC).", "HSE06 band edges of a bulk crystal in our DFT code (14 atoms): 15 s on 16 vCPUs (AMD EPYC).", "r²SCAN+rVV10 relaxation of a slab in our DFT code, 2 runs (332 atoms): 880 to 1,968 s each on 60 vCPUs (AMD EPYC, Intel Xeon).", "r²SCAN+rVV10 single point of a slab in our DFT code, 4 runs (252 to 332 atoms): 164 to 1,416 s each on 60 vCPUs (AMD EPYC, Intel Xeon).", "r²SCAN+rVV10 relaxation of a slab in our DFT code, 3 runs (80 to 252 atoms): 45 to 1,342 s each on 16 vCPUs (Intel Xeon).", "r²SCAN+rVV10 single point of a slab in our DFT code (80 atoms): 75 s on 16 vCPUs (Intel Xeon)."]}